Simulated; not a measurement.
{"series": "Wet etching by water, helped by H₃PO₄, with 3 further water molecules: Rings of O and Si(OH)₂", "what_changes": "the ring's size", "about": "These values are gathered from the members' own records, and the series may have further members that aren't given here. A pair of members is compared in the methods that have both. The methods disagree on it if two put it in opposite orders, each by more than any stated margin, and it's otherwise too close to tell if one is within that margin. Signs are counted likewise. A percentage is null where the mean size is within the margin. Agreement between methods doesn't show that they're right.", "quantities": [{"quantity": "the free-energy barrier at 25 °C, in kJ/mol, as the largest rise from the separate reactants, their complex or an intermediate", "methods_and_checks": ["Each cluster is a free molecule, whose name gives the bond that breaks after a dash, or as atoms 1 and 2 of its SMILES, and one step's rate isn't a film's etch rate. The functionals' values are def2-TZVPD single points by PySCF 2.15.1, in SMD water unless another continuum is named, on B3LYP-D4's structures, which a learned potential proposed, and with B3LYP-D4's vibrations. Any CCSD(T) is Psi4 1.11's DLPNO, with MP2's correction to the basis limit and ωB97M-V's solvation. The separate reactants are the cluster alone, and the etchant with its waters, each at 1 mol/L but for water, which is pure. Every method's barrier is along the path whose top is the lowest found by ωB97M-V, though it may start from a minimum beside that path, and every method's highest free energy is on that same path, which needn't be the lowest by the other methods. These calculations missed their check against measurements. ωB97M-V's barriers are 13 kJ/mol (17%) off on average for molecules in water, and order 49 of 53 clearly different pairs rightly, but its differences are about as far off as the measured ones are large. Against films' etch rates it's 27 kJ/mol (30%) off for Si, Ge and their compounds, and 44 (54%) too low for metals' oxides. It orders only 24 of 35 clear pairs of films rightly, and wrongly makes nitride faster than silica in dilute HF, and Ge slower than Si in H₂O₂.", "Water's own path also runs in such a bath, so a barrier above water's doesn't mean that this etchant slows the step."], "members": [{"member": "Si(OH)₂–O in the ring Si(OH)₂O(Si(OH)₂O)", "note": "Associative.", "ωB97M-V": 32.9, "PBE0-D3(BJ)": 23.9, "r²SCAN-D4": 20.6, "LC-ωPBE-D3(BJ)": 31.3, "ωB97M-V in C-PCM": 35.8}, {"member": "Si(OH)₂–O in the ring Si(OH)₂O(Si(OH)₂O)₂", "note": "Associative.", "ωB97M-V": 72.2, "PBE0-D3(BJ)": 70.2, "r²SCAN-D4": 62.7, "LC-ωPBE-D3(BJ)": 68.0, "ωB97M-V in C-PCM": 75.1}, {"member": "Si(OH)₂–O in the ring Si(OH)₂O(Si(OH)₂O)₃", "note": "Associative.", "ωB97M-V": 75.6, "PBE0-D3(BJ)": 85.9, "r²SCAN-D4": 77.4, "LC-ωPBE-D3(BJ)": 74.6, "ωB97M-V in C-PCM": 80.8}], "agreement": {"margin": 4.0, "all methods": {"on_each_member's_sign": {"agree": 3, "disagree": 0}, "on_each_pair's_order": {"agree": 2, "disagree": 0, "too_close_to_tell": 1}}, "PBE0-D3(BJ) against ωB97M-V": {"on_each_member's_sign": {"agree": 3, "disagree": 0}, "on_each_pair's_order": {"agree": 2, "disagree": 0, "too_close_to_tell": 1}, "mean_difference": -0.233, "mean_absolute_difference_as_percent_of_the_mean_size": 11.8, "mean_absolute_difference_in_changes_between_members_as_percent_of_their_mean_size": 45.2}, "r²SCAN-D4 against ωB97M-V": {"on_each_member's_sign": {"agree": 3, "disagree": 0}, "on_each_pair's_order": {"agree": 2, "disagree": 0, "too_close_to_tell": 1}, "mean_difference": -6.67, "mean_absolute_difference_as_percent_of_the_mean_size": 13.1, "mean_absolute_difference_in_changes_between_members_as_percent_of_their_mean_size": 33.0}, "LC-ωPBE-D3(BJ) against ωB97M-V": {"on_each_member's_sign": {"agree": 3, "disagree": 0}, "on_each_pair's_order": {"agree": 2, "disagree": 0, "too_close_to_tell": 1}, "mean_difference": -2.27, "mean_absolute_difference_as_percent_of_the_mean_size": 3.8, "mean_absolute_difference_in_changes_between_members_as_percent_of_their_mean_size": 7.5}, "ωB97M-V in C-PCM against ωB97M-V": {"on_each_member's_sign": {"agree": 3, "disagree": 0}, "on_each_pair's_order": {"agree": 2, "disagree": 0, "too_close_to_tell": 1}, "mean_difference": 3.67, "mean_absolute_difference_as_percent_of_the_mean_size": 6.1, "mean_absolute_difference_in_changes_between_members_as_percent_of_their_mean_size": 5.4}}}, {"quantity": "the path's highest free energy above the separate reactants at 25 °C, in kJ/mol", "methods_and_checks": ["Each cluster is a free molecule, whose name gives the bond that breaks after a dash, or as atoms 1 and 2 of its SMILES, and one step's rate isn't a film's etch rate. The functionals' values are def2-TZVPD single points by PySCF 2.15.1, in SMD water unless another continuum is named, on B3LYP-D4's structures, which a learned potential proposed, and with B3LYP-D4's vibrations. Any CCSD(T) is Psi4 1.11's DLPNO, with MP2's correction to the basis limit and ωB97M-V's solvation. The separate reactants are the cluster alone, and the etchant with its waters, each at 1 mol/L but for water, which is pure. Every method's barrier is along the path whose top is the lowest found by ωB97M-V, though it may start from a minimum beside that path, and every method's highest free energy is on that same path, which needn't be the lowest by the other methods. These calculations missed their check against measurements. ωB97M-V's barriers are 13 kJ/mol (17%) off on average for molecules in water, and order 49 of 53 clearly different pairs rightly, but its differences are about as far off as the measured ones are large. Against films' etch rates it's 27 kJ/mol (30%) off for Si, Ge and their compounds, and 44 (54%) too low for metals' oxides. It orders only 24 of 35 clear pairs of films rightly, and wrongly makes nitride faster than silica in dilute HF, and Ge slower than Si in H₂O₂.", "Water's own path also runs in such a bath, so a barrier above water's doesn't mean that this etchant slows the step."], "members": [{"member": "Si(OH)₂–O in the ring Si(OH)₂O(Si(OH)₂O)", "ωB97M-V": 32.9, "PBE0-D3(BJ)": 23.9, "r²SCAN-D4": 20.6, "LC-ωPBE-D3(BJ)": 31.3, "ωB97M-V in C-PCM": 35.8}, {"member": "Si(OH)₂–O in the ring Si(OH)₂O(Si(OH)₂O)₂", "ωB97M-V": 72.2, "PBE0-D3(BJ)": 64.3, "r²SCAN-D4": 55.4, "LC-ωPBE-D3(BJ)": 68.0, "ωB97M-V in C-PCM": 75.1}, {"member": "Si(OH)₂–O in the ring Si(OH)₂O(Si(OH)₂O)₃", "ωB97M-V": 61.2, "PBE0-D3(BJ)": 55.0, "r²SCAN-D4": 46.1, "LC-ωPBE-D3(BJ)": 56.2, "ωB97M-V in C-PCM": 63.5}], "agreement": {"margin": 4.0, "all methods": {"on_each_member's_sign": {"agree": 3, "disagree": 0}, "on_each_pair's_order": {"agree": 3, "disagree": 0}}, "PBE0-D3(BJ) against ωB97M-V": {"on_each_member's_sign": {"agree": 3, "disagree": 0}, "on_each_pair's_order": {"agree": 3, "disagree": 0}, "mean_difference": -7.7, "mean_absolute_difference_as_percent_of_the_mean_size": 13.9, "mean_absolute_difference_in_changes_between_members_as_percent_of_their_mean_size": 7.1}, "r²SCAN-D4 against ωB97M-V": {"on_each_member's_sign": {"agree": 3, "disagree": 0}, "on_each_pair's_order": {"agree": 3, "disagree": 0}, "mean_difference": -14.7, "mean_absolute_difference_as_percent_of_the_mean_size": 26.6, "mean_absolute_difference_in_changes_between_members_as_percent_of_their_mean_size": 11.5}, "LC-ωPBE-D3(BJ) against ωB97M-V": {"on_each_member's_sign": {"agree": 3, "disagree": 0}, "on_each_pair's_order": {"agree": 3, "disagree": 0}, "mean_difference": -3.6, "mean_absolute_difference_as_percent_of_the_mean_size": 6.5, "mean_absolute_difference_in_changes_between_members_as_percent_of_their_mean_size": 8.7}, "ωB97M-V in C-PCM against ωB97M-V": {"on_each_member's_sign": {"agree": 3, "disagree": 0}, "on_each_pair's_order": {"agree": 3, "disagree": 0}, "mean_difference": 2.7, "mean_absolute_difference_as_percent_of_the_mean_size": 4.9, "mean_absolute_difference_in_changes_between_members_as_percent_of_their_mean_size": 1.5}}}]}